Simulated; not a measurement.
{"material": "Fm-3m ScS(100) on Cmcm La₃TaO₇(001)", "family": "metals on semiconductors and insulators", "design": {"substrate": "La3TaO7", "film": "ScS", "fit": 1}, "method": "One abrupt interface between two stoichiometric slabs in vacuum, at 0 K, with the film strained to the substrate. Indices are on the axes of each space group's standard setting. Each crystal was relaxed beforehand in r²SCAN+rVV10 in VASP. The learned potential PET-MAD ranked its faces and endings, and with D3 chose the arrangement, and but for magnetic metals and some other magnets set the film's thinning and inner displacements and each slab's far face, which DFT holds as they are. r²SCAN+rVV10 in our DFT code (PAW, 480 eV, dipole correction) relaxed up to 6 Å on each side of the interface, and the same atoms of each slab alone, for up to three pairs of endings. The values are those of the pair with the highest work of separation less the cost of its two cuts, which is the potential's less what the bare slabs gain in DFT. Band edges are those of the unstrained bulk crystals in HSE06, plus any spin–orbit shift from r²SCAN in VASP, lined up by the atoms' potentials in each slab's middle, and followed to the interface along any field there.", "check_against_measurements": {"summary": "The barriers were compared with published measurements on 249 pairs, whatever face was measured and with a pair's two barriers related by its measured gap, and were 0.45 eV off for electrons and 0.53 for holes (root mean square), with the largest misses on wide gaps. Their differences between two substrates under one metal beat predicting none, though for electrons only narrowly without the gaps of over 5 eV, but those between two metals on one substrate didn't: they were 0.44 eV off against 0.38, though 70% of those measured at 0.2 eV or more had the right sign. The works were compared with those of 62 pairs, mostly from liquid drops on ceramics or glass and then raised by 28% (the median by which the solid metals' calculated surface energies exceed their liquids' measured surface tensions), and were 0.76 J/m² too high on average, most of all on nitrides, SiC and diamond, and their differences were worse than predicting none (1.04 against 0.54 J/m²). The dipole is unchecked. Where two metals' barriers were calculated to differ by 0.65 eV or more, the measured difference was typically a third of that, so a ranking of metals is the calculation's, and may not hold in real contacts. The 25 electron barriers that were calculated at 0.6 eV or less, with 1.5 eV or more for holes, were 0.5 eV too low on average. About a fifth of the library was added after this comparison: most of its magnets, ordered alloys and semimetals, every crystal of over 24 atoms, and those with Pr, Nd or a noble gas. Eleven electron barriers with those metals, seven of them Cr's, were then 0.77 eV off, or 0.43 without Cr on BN, which was 2.2 eV too low. Three more were stopped unfinished.", "properties": {"electron barrier": {"bar": "missed, with an error in a change of substrate of 0.63 eV, against a bar of 0.40 and 1.31 for predicting no change", "least_change_taken_as_resolved": "0.65 eV"}, "hole barrier": {"bar": "missed, with an error in a change of substrate of 0.80 eV, against a bar of 0.40 and 1.71 for predicting no change", "least_change_taken_as_resolved": "0.8 eV"}}, "failed": {"a barrier's change between two metals on one substrate": "an error of 0.44 eV, against a bar of 0.40 and 0.38 for predicting no change", "work of separation": "an error in a change of 1.04 J/m², against a bar of 0.45 and 0.54 for predicting no change"}}, "warnings": ["Nothing tests how far the two crystals would react in time, or whether this interface could be grown. Other faces, endings or oxygen contents can give very different values."], "caution": "Some of these results are doubtful; see the notes after them.", "substrate": {"formula": "La3TaO7", "space_group": "Cmcm", "lattice_lengths_A": [11.17, 7.529, 7.749], "face": "(001)", "cells_in_the_ending": 1, "outer_planes_before_relaxing": "LaTaO₂, O₂ at 0.5 Å, La₂O₃ at 2.2 Å", "on_the_relaxed_bare_face": "each element's outermost atom lies at a depth of 0.0 Å for O, 0.5 Å for La and 0.8 Å for Ta", "hse06_gap_eV": 4.93, "r2scan_rvv10_gap_without_spin_orbit_coupling_eV": 3.94, "spin_orbit_coupling_included": true, "bare_ionisation_energy_eV": 6.61, "bare_electron_affinity_eV": 1.68}, "film": {"formula": "ScS", "space_group": "Fm-3m", "lattice_lengths_A": [5.205, 5.205, 5.205], "face": "(100)", "cells_in_the_ending": 1, "outer_planes_before_relaxing": "ScS, ScS at 2.6 Å", "on_the_relaxed_bare_face": "each element's outermost atom lies at a depth of 0.0 Å for S and 0.3 Å for Sc", "note": "The lattice lengths are the unstrained crystal's, and the bare levels the strained film's.", "bare_work_function_eV": 2.79}, "fit": "6 cells of ScS(100) on 2 of La₃TaO₇(001), with [011] along [010], in 84.1 Å² and 170 atoms; the film is strained by +2.3% and +1.2% in the plane and −0.3% along its normal", "values": {"electron_barrier_eV": 0.7, "hole_barrier_eV": 4.23, "work_of_separation_J_per_m2": 1.54, "shortest_distance_across_A": 2.0, "interface_dipole_eV": 0.41}, "standard_errors": {}, "definitions": {"electron_barrier_eV": "The substrate's conduction edge less the Fermi level.", "hole_barrier_eV": "The Fermi level less the substrate's valence edge.", "work_of_separation_J_per_m2": "The energy to part the interface into two relaxed slabs, with the film still strained.", "shortest_distance_across_A": "The shortest distance between an atom of the substrate and one of the film.", "interface_dipole_eV": "How far joining raises the film's levels against the substrate's, from where a common vacuum level puts them."}, "search": ["the learned potential PET-MAD, with D3's dispersion, relaxed 32 placings of 2 pairs of endings, and has a work of separation of 1.60 J/m² for this one", "La₃TaO₇ ends, before relaxing and in one cell of its face, in LaTaO₂, O₂ at 0.5 Å, La₂O₃ at 2.2 Å", "ScS ends, before relaxing and in one cell of its face, in ScS, ScS at 2.6 Å"], "other_endings": ["in the same DFT with La₃TaO₇ ending in La₂O₃, LaTaO₂ at 1.8 Å, O₂ at 2.2 Å, which ranks 0.50 J/m² behind: electron barrier 0.48 eV, hole barrier 4.45 eV, dipole +2.15 eV and work of separation 1.08 J/m², with a bare ionisation energy of 5.09 eV for La₃TaO₇ and Sc–O nearest across (its joined cell's furthest atom, of O, moved 1.16 Å)"], "bonding": "shortest distance across 2.00 Å (Sc–O, the film's atom first); contacts within 1.17 times their covalent radii and 0.7 Å of both atoms' shortest: Sc–O 9.5 per nm² at 2.00–2.23 Å, S–Ta 2.4 per nm² at 2.47 Å, S–La 2.4 per nm² at 2.85 Å", "structure": {"cell_A": [[-4.208, 6.243, 0.0], [-9.263, -6.243, 0.0], [0.0, 0.0, 43.2]], "symbols": "La La O O O O O La Ta O O La La O O O O O La Ta O O La La O O O O O La Ta O O La La O O O O O La Ta O O La La O O O O O La Ta O O La La O O O O O La Ta O O La La O O O O O La Ta O O La La O O O O O La Ta O O La La O O O O O La Ta O O La La O O O O O La Ta O O Sc S Sc S Sc S Sc S Sc S Sc S Sc S Sc S Sc S Sc S Sc S Sc S Sc S Sc S Sc S Sc S Sc S Sc S Sc S Sc S Sc S Sc S Sc S Sc S Sc S Sc S Sc S Sc S Sc S Sc S", "substrate_atoms": 110, "positions_from_the_learned_potential_A": [[-8.6, -3.04, 6.59], [-3.22, 0.59, 6.58], [-1.79, 2.66, 6.5], [-5.43, 1.07, 6.53], [-8.21, -0.8, 6.54], [-4.06, 3.55, 8.07], [-11.03, -1.14, 8.07], [-6.63, -0.16, 8.27], [-2.13, 3.15, 8.33], [-9.45, -3.38, 8.71], [-2.59, 1.25, 8.7], [-5.03, 2.92, 10.32], [-10.09, -0.49, 10.32], [-2.4, 3.56, 10.31], [-7.81, -0.98, 10.27], [-5.42, 0.62, 10.28], [-9.43, -3.5, 11.96], [-2.48, 1.19, 11.96], [-6.74, 0.0, 12.22], [-2.1, 3.12, 12.22], [-4.04, 3.5, 12.49], [-10.99, -1.19, 12.49], [-8.42, -2.96, 14.16], [-3.36, 0.46, 14.16], [-11.09, -3.53, 14.16], [-5.64, 0.97, 14.16], [-8.05, -0.65, 14.16], [-4.04, 3.5, 15.83], [-10.99, -1.19, 15.83], [-6.74, 0.0, 16.1], [-2.1, 3.12, 16.1], [-9.43, -3.5, 16.36], [-2.48, 1.19, 16.36], [-5.05, 2.96, 18.03], [-10.11, -0.46, 18.03], [-11.64, -2.72, 18.03], [-7.83, -0.97, 18.03], [-5.43, 0.65, 18.03], [-9.41, -3.51, 19.79], [-2.4, 1.2, 19.71], [-6.79, 0.03, 19.88], [-11.35, -3.07, 20.01], [-4.03, 3.43, 20.26], [-11.0, -1.15, 20.25], [-8.47, -3.01, 21.99], [-3.36, 0.49, 21.8], [-11.09, -3.36, 21.98], [-5.65, 0.94, 21.8], [-8.08, -0.73, 21.88], [-4.2, 3.4, 23.7], [-11.32, -1.22, 24.01], [-6.69, -0.01, 23.61], [-2.2, 3.05, 24.01], [-9.54, -3.85, 24.12], [-2.5, 0.99, 23.94], [-6.08, 3.21, 6.59], [-9.95, 0.59, 6.58], [-8.53, 2.66, 6.5], [-7.96, -5.18, 6.53], [-1.47, -0.8, 6.54], [-6.59, -2.69, 8.07], [-4.29, -1.14, 8.07], [-13.36, -0.16, 8.27], [-4.65, -3.09, 8.33], [-6.92, 2.86, 8.71], [-9.32, 1.25, 8.7], [-7.55, -3.32, 10.32], [-3.35, -0.49, 10.32], [-4.93, -2.68, 10.31], [-5.28, 5.26, 10.27], [-12.16, 0.62, 10.28], [-6.9, 2.74, 11.96], [-9.21, 1.19, 11.96], [0.0, 0.0, 12.22], [-4.63, -3.12, 12.22], [-6.57, -2.74, 12.49], [-4.26, -1.19, 12.49], [-5.9, 3.29, 14.16], [-10.1, 0.46, 14.16], [-8.57, 2.72, 14.16], [-8.17, -5.27, 14.16], [-1.31, -0.65, 14.16], [-6.57, -2.74, 15.83], [-4.26, -1.19, 15.83], [0.0, 0.0, 16.1], [-4.63, -3.12, 16.1], [-6.9, 2.74, 16.36], [-9.21, 1.19, 16.36], [-7.57, -3.29, 18.03], [-3.37, -0.46, 18.03], [-4.9, -2.72, 18.03], [-5.3, 5.27, 18.03], [-12.16, 0.65, 18.03], [-6.95, 2.68, 19.7], [-9.22, 1.17, 19.79], [-9.28, -6.16, 19.88], [-4.68, -3.12, 20.01], [-6.6, -2.71, 20.25], [-4.2, -1.21, 20.26], [-5.93, 3.29, 21.8], [-10.03, 0.48, 22.0], [-8.73, 2.78, 21.98], [-8.08, -5.27, 21.88], [-1.28, -0.65, 21.8], [-6.41, -2.45, 24.02], [-4.11, -1.06, 23.71], [-4.21, 6.2, 23.6], [-8.74, 3.18, 24.02], [-6.71, 2.7, 23.94], [-8.85, 1.15, 24.12], [-11.63, -1.05, 36.41], [-11.14, 1.55, 36.7], [-11.14, 1.55, 34.03], [-11.63, -1.05, 33.96], [-11.63, -1.05, 31.42], [-11.14, 1.55, 31.42], [-11.15, 1.55, 28.82], [-11.64, -1.05, 28.83], [-11.39, -1.14, 26.25], [-11.31, 1.44, 26.2], [-8.54, 1.03, 36.41], [-8.05, 3.63, 36.7], [-8.05, 3.63, 34.03], [-8.54, 1.03, 33.96], [-8.54, 1.03, 31.42], [-8.05, 3.64, 31.42], [-8.06, 3.64, 28.9], [-8.53, 1.04, 28.83], [-8.79, 1.14, 26.25], [-3.83, -2.58, 26.34], [-5.45, 3.11, 36.41], [-4.96, 5.71, 36.7], [-4.96, 5.71, 34.03], [-5.45, 3.11, 33.96], [-5.45, 3.12, 31.42], [-4.96, 5.72, 31.42], [-4.99, 5.69, 28.88], [-5.46, 3.11, 28.79], [-5.37, 3.08, 25.38], [-5.04, 5.61, 26.25], [-9.52, -4.17, 36.41], [-9.03, -1.57, 36.7], [-9.03, -1.57, 34.03], [-9.53, -4.17, 33.96], [-9.52, -4.17, 31.42], [-9.03, -1.57, 31.42], [-9.02, -1.56, 28.82], [-9.54, -4.18, 28.83], [-9.53, -3.91, 26.25], [-8.87, -1.46, 26.2], [-6.44, -2.09, 36.41], [-5.94, 0.51, 36.7], [-5.94, 0.51, 34.03], [-6.44, -2.09, 33.96], [-6.44, -2.09, 31.42], [-5.95, 0.51, 31.42], [-5.91, 0.52, 28.88], [-6.43, -2.08, 28.83], [-6.45, -2.35, 26.25], [-5.83, 0.54, 26.25], [-3.35, -0.01, 36.41], [-2.86, 2.59, 36.7], [-2.86, 2.59, 34.03], [-3.35, -0.01, 33.96], [-3.35, -0.01, 31.42], [-2.86, 2.6, 31.42], [-2.86, 2.61, 28.9], [-3.35, -0.01, 28.79], [-3.36, -0.1, 25.38], [-2.9, 2.59, 26.34]], "relaxed_positions_A": [[-8.6, -3.04, 6.59], [-3.22, 0.59, 6.58], [-1.79, 2.66, 6.5], [-5.43, 1.07, 6.53], [-8.21, -0.8, 6.54], [-4.06, 3.55, 8.07], [-11.03, -1.14, 8.07], [-6.63, -0.16, 8.27], [-2.13, 3.15, 8.33], [-9.45, -3.38, 8.71], [-2.59, 1.25, 8.7], [-5.03, 2.92, 10.32], [-10.09, -0.49, 10.32], [-2.4, 3.56, 10.31], [-7.81, -0.98, 10.27], [-5.42, 0.62, 10.28], [-9.43, -3.5, 11.96], [-2.48, 1.19, 11.96], [-6.74, 0.0, 12.22], [-2.1, 3.12, 12.22], [-4.04, 3.5, 12.49], [-10.99, -1.19, 12.49], [-8.42, -2.96, 14.16], [-3.36, 0.46, 14.16], [-11.09, -3.53, 14.16], [-5.64, 0.97, 14.16], [-8.05, -0.65, 14.16], [-4.04, 3.5, 15.83], [-10.99, -1.19, 15.83], [-6.74, 0.0, 16.1], [-2.1, 3.12, 16.1], [-9.43, -3.5, 16.36], [-2.48, 1.19, 16.36], [-5.05, 2.96, 18.03], [-10.11, -0.46, 18.03], [-11.64, -2.72, 18.03], [-7.83, -0.97, 18.03], [-5.43, 0.65, 18.03], [-9.4, -3.48, 19.78], [-2.39, 1.2, 19.69], [-6.8, 0.02, 19.9], [-11.35, -3.07, 20.03], [-4.04, 3.41, 20.25], [-11.02, -1.14, 20.24], [-8.49, -3.0, 22.04], [-3.36, 0.52, 21.79], [-11.08, -3.38, 21.97], [-5.67, 0.95, 21.78], [-8.09, -0.73, 21.89], [-4.22, 3.43, 23.62], [-11.32, -1.22, 24.03], [-6.68, -0.01, 23.61], [-2.22, 3.03, 24.03], [-9.52, -3.85, 24.14], [-2.45, 0.96, 23.93], [-6.08, 3.21, 6.59], [-9.95, 0.59, 6.58], [-8.53, 2.66, 6.5], [-7.96, -5.18, 6.53], [-1.47, -0.8, 6.54], [-6.59, -2.69, 8.07], [-4.29, -1.14, 8.07], [-13.36, -0.16, 8.27], [-4.65, -3.09, 8.33], [-6.92, 2.86, 8.71], [-9.32, 1.25, 8.7], [-7.55, -3.32, 10.32], [-3.35, -0.49, 10.32], [-4.93, -2.68, 10.31], [-5.28, 5.26, 10.27], [-12.16, 0.62, 10.28], [-6.9, 2.74, 11.96], [-9.21, 1.19, 11.96], [0.0, 0.0, 12.22], [-4.63, -3.12, 12.22], [-6.57, -2.74, 12.49], [-4.26, -1.19, 12.49], [-5.9, 3.29, 14.16], [-10.1, 0.46, 14.16], [-8.57, 2.72, 14.16], [-8.17, -5.27, 14.16], [-1.31, -0.65, 14.16], [-6.57, -2.74, 15.83], [-4.26, -1.19, 15.83], [0.0, 0.0, 16.1], [-4.63, -3.12, 16.1], [-6.9, 2.74, 16.36], [-9.21, 1.19, 16.36], [-7.57, -3.29, 18.03], [-3.37, -0.46, 18.03], [-4.9, -2.72, 18.03], [-5.3, 5.27, 18.03], [-12.16, 0.65, 18.03], [-6.96, 2.67, 19.69], [-9.25, 1.16, 19.78], [-9.26, -6.17, 19.9], [-4.69, -3.12, 20.03], [-6.6, -2.7, 20.24], [-4.18, -1.21, 20.24], [-5.96, 3.31, 21.79], [-10.03, 0.5, 22.04], [-8.7, 2.76, 21.97], [-8.08, -5.26, 21.88], [-1.28, -0.64, 21.78], [-6.41, -2.45, 24.04], [-4.12, -1.04, 23.62], [-4.22, 6.19, 23.61], [-8.71, 3.2, 24.03], [-6.7, 2.64, 23.93], [-8.86, 1.14, 24.14], [-11.63, -1.06, 36.46], [-11.14, 1.54, 36.74], [-11.14, 1.54, 34.08], [-11.63, -1.06, 34.0], [-11.63, -1.06, 31.47], [-11.14, 1.54, 31.47], [-11.15, 1.53, 28.85], [-11.62, -1.05, 28.87], [-11.4, -1.14, 26.26], [-11.32, 1.45, 26.24], [-8.54, 1.02, 36.46], [-8.05, 3.62, 36.74], [-8.05, 3.62, 34.08], [-8.54, 1.02, 34.0], [-8.54, 1.02, 31.47], [-8.05, 3.63, 31.47], [-8.07, 3.63, 28.89], [-8.54, 1.02, 28.87], [-8.8, 1.17, 26.25], [-3.85, -2.58, 26.37], [-5.45, 3.1, 36.46], [-4.96, 5.7, 36.74], [-4.96, 5.7, 34.08], [-5.46, 3.1, 34.0], [-5.45, 3.11, 31.47], [-4.96, 5.71, 31.47], [-4.98, 5.68, 28.9], [-5.47, 3.1, 28.88], [-5.3, 3.07, 25.3], [-5.02, 5.59, 26.28], [-9.52, -4.18, 36.46], [-9.03, -1.58, 36.74], [-9.03, -1.58, 34.08], [-9.53, -4.18, 34.0], [-9.53, -4.18, 31.47], [-9.03, -1.58, 31.47], [-9.02, -1.57, 28.85], [-9.52, -4.18, 28.87], [-9.56, -3.89, 26.25], [-8.88, -1.44, 26.23], [-6.44, -2.1, 36.46], [-5.94, 0.5, 36.74], [-5.94, 0.5, 34.08], [-6.44, -2.1, 34.0], [-6.44, -2.1, 31.47], [-5.95, 0.5, 31.47], [-5.91, 0.51, 28.9], [-6.45, -2.1, 28.87], [-6.45, -2.34, 26.26], [-5.82, 0.51, 26.28], [-3.35, -0.02, 36.46], [-2.86, 2.58, 36.74], [-2.86, 2.58, 34.08], [-3.35, -0.02, 34.0], [-3.35, -0.02, 31.47], [-2.86, 2.58, 31.47], [-2.85, 2.61, 28.89], [-3.34, -0.01, 28.88], [-3.37, -0.18, 25.3], [-2.89, 2.6, 26.37]], "largest_force_eV_per_A": 0.047}, "notes_on_the_results": {"known_limit": "Against measurements of liquid metals on crystals with a gap, this method's works of separation did worse than predicting no change. They are those of ideal, clean faces, and can be many times the measured ones, above all on diamond, SiC and nitrides. ", "warnings": ["The slab of La₃TaO₇ carries a field, by which its levels are put 0.15 eV lower at the interface than in its middle. The values are less sure for that.", "Alone, the slab of La₃TaO₇ has rearranged, moving an atom of O by 1.6 Å. Its bare levels are that slab's, and the work is measured against it."]}, "run_times": ["structure search with the learned potential PET-MAD and D3 (170 atoms): 513 s on 16 vCPUs (AMD EPYC).", "r²SCAN+rVV10 potentials and edges of a bulk crystal in our DFT code (22 atoms): 7 s on 16 vCPUs (AMD EPYC).", "HSE06 band edges of a bulk crystal in our DFT code (22 atoms): 7 s on 60 vCPUs (AMD EPYC).", "r²SCAN+rVV10 relaxation of a slab in our DFT code (170 atoms): 2,528 s on 16 vCPUs (AMD EPYC).", "r²SCAN+rVV10 single point of a slab in our DFT code (170 atoms): 5,683 s on 16 vCPUs (AMD EPYC).", "r²SCAN+rVV10 relaxation of a slab in our DFT code, 4 runs (60 to 170 atoms): 39 to 834 s each on 16 vCPUs (AMD EPYC, Intel Xeon).", "r²SCAN+rVV10 single point of a slab in our DFT code, 4 runs (60 to 170 atoms): 55 to 526 s each on 16 vCPUs (AMD EPYC)."]}